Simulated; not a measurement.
{"formula": "Sr2InSe4", "space_group": "P-1", "property": "Bader charges", "method": {"name": "r²SCAN+rVV10, with Bader's analysis of the density", "program": "our DFT code", "known_error": "In our tests on over 100 crystals, our DFT code's and VASP's mean charges of an element differed by 0.01 e in the median, and by about 0.3 e at most, in perchlorates, where our DFT code's match a calculation with all the electrons."}, "notes": ["Sites are numbered by element in the order of the structure's list, and are given only where an element's atoms differ by 0.05 e or more.", "A Bader charge is not an oxidation state: in a salt it's usually smaller, and in an alloy it also counts how the atoms share the space.", "Our own script averages the atoms' charges, and gives any maximum of the density on a bond between two like atoms of a non-metal or metalloid to those atoms.", "The remaining notes are on the crystal's structure and ground state.", "The gap in r²SCAN+rVV10 is typically 20 to 30% too narrow, by our tests."], "structure": {"cell": {"a": 6.192, "b": 10.099, "c": 13.153, "alpha": 104.54, "beta": 90.32, "gamma": 90.75}, "sites": [["Sr", "2i", 0.2405, 0.0825, 0.3712], ["Sr", "2i", 0.2538, 0.6222, 0.4786], ["Sr", "2i", 0.2555, 0.4353, 0.1103], ["Sr", "2i", 0.2587, 0.8866, 0.8473], ["In", "2i", 0.1583, 0.8027, 0.105], ["In", "2i", 0.323, 0.2079, 0.698], ["Se", "2i", 0.0567, 0.3605, 0.31], ["Se", "2i", 0.2629, 0.2121, 0.8918], ["Se", "2i", 0.2422, 0.3311, 0.5583], ["Se", "2i", 0.2437, 0.0514, 0.1146], ["Se", "2i", 0.2449, 0.616, 0.9414], ["Se", "2i", 0.2596, 0.9477, 0.609], ["Se", "2i", 0.2513, 0.7466, 0.2824], ["Se", "2i", 0.4445, 0.3608, 0.3083]], "relaxed_in": "r²SCAN+rVV10", "starting_structure": "a guess, made by putting other elements into a known structure and scaling its cell"}, "values": {"mean_charges_e": {"Sr": 1.53, "In": 1.11, "Se": -1.04}, "charges_of_unlike_sites_e": {"In1": 1.08, "In2": 1.14, "Se1": -0.75, "Se2": -1.0, "Se3": -1.12, "Se4": -1.17, "Se5": -1.17, "Se6": -1.28, "Se7": -1.09, "Se8": -0.76}, "mean_basin_volumes_Å3": {"Sr": 19.7, "In": 19.4, "Se": 35.0}}, "ground_state": {"method": "r²SCAN+rVV10", "program": "our DFT code", "energy_above_hull_meV_per_atom": 48, "magnetic_order": "none"}, "run_times": {"this_property": ["Our DFT code, r²SCAN+rVV10 single point with Bader charges (28 atoms, 60 k-points): 91 s on 16 vCPUs (Intel Xeon)."]}}